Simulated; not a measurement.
{"formula": "KBaBiPoO6", "space_group": "P2_1/m", "property": "plasma frequency and Fermi velocity", "method": {"name": "r²SCAN", "program": "The DFT code and BoltzTraP2 26.3.1", "known_error": "In our tests on 28 metals, its plasma frequencies missed the measured ones by 13% in the median and were mostly too high, most of all in the magnets Fe and FeSn, at 1.7 and 2.6 times the measured."}, "notes": ["BoltzTraP2 interpolated the bands from 468 irreducible k-points. The sums over the Fermi surface are at 300 K, without spin–orbit coupling. The plasma frequency is Drude's, unscreened. All electrons are taken to have one mean free path λ, which isn't calculated. Correlations that make electrons heavier are left out.", "The remaining notes are on the crystal's structure and ground state.", "Nearly all the compounds of Po from which the hull is built are copies of like elements' compounds, so a missing competing phase is likelier than usual."], "caution": "Some of these results are doubtful; see the notes after them.", "structure": {"cell": {"a": 6.116, "b": 6.099, "c": 8.642, "beta": 89.98}, "sites": [["K", "2e", 0.2438, 0.25, 0.4996], ["Ba", "2e", 0.2455, 0.25, 0.0002], ["Bi", "2e", 0.7481, 0.25, 0.2587], ["Po", "2e", 0.7485, 0.25, 0.7525], ["O", "2e", 0.7142, 0.25, 0.5168], ["O", "2e", 0.7824, 0.25, 0.9952], ["O", "4f", 0.0119, 0.5094, 0.2507], ["O", "4f", 0.4901, 0.5103, 0.2169]], "relaxed_in": "r²SCAN", "starting_structure": "a guess, made by putting other elements into another crystal's structure, with its cell estimated from like compounds, by learned potentials and a fit to DFT's volumes"}, "values": {"plasma_frequency_eV": 1.33, "rms_fermi_velocity_1e5_m_per_s": 3.1, "resistivity_times_mean_free_path_1e-16_ohm_m2": 101, "lowest_plasma_frequency_eV": 1.28, "highest_plasma_frequency_eV": 1.4, "resistivity_times_mean_free_path_along_best_axis_1e-16_ohm_m2": 86.0, "resistivity_times_mean_free_path_along_worst_axis_1e-16_ohm_m2": 114}, "ground_state": {"method": "r²SCAN", "program": "dft", "energy_above_hull_meV_per_atom": 6, "magnetic_order": "none"}, "notes_on_the_results": {"notes": ["The plasma frequency is 1.40 eV at 5° from the normal to the ab plane, 1.32 along b and 1.28 at 5° from a, with a root mean square of 1.33. On their own k-mesh, these sums have 0.11 states per eV and atom at the Fermi level.", "The resistivity times λ is 86.0 × 10⁻¹⁶ Ω m² at 3° from the normal to the ab plane, 109 along b and 114 at 3° from a, with a harmonic mean of 101.", "In this method it has few carriers, whose number rests on a slight overlap of the bands, so these figures are only rough.", "The remaining notes are on the crystal's structure and ground state.", "The crystal lies 6 meV per atom above another structure of this formula, one built by analogy with a form of KBaCeBiO₆, in space group P4_2/mmc.", "The ground state's bands, in r²SCAN, touch or overlap only slightly, and that functional can close a real gap."]}, "run_times": {"this_property": ["r²SCAN single point with band energies, 5 runs (20 atoms, 150 k-points): from 36 s (bands at 74 k-points) to 1.8 min (bands at 320 k-points) on 16 vCPUs (Intel Xeon), summing to 6.3 min.", "BoltzTraP2, band interpolation and Boltzmann transport, 3 runs (20 atoms, 4 bands): from 3 s (74 irreducible k-points) to 5 s (468 irreducible k-points) on 4 vCPUs (AMD EPYC), summing to 12 s.", "Together these used 1.7 vCPU-hours."]}}